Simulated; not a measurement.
{"formula": "FrLaS2", "space_group": "P6_3/mmc", "property": "band gap", "method": {"name": "HSE06, without phonons or spin–orbit coupling, but for the values that name the coupling", "program": "dft", "known_error": "In our tests on 150 semiconductors to which it gave 1 to 4 eV, HSE06 missed the measured gap by 0.3 eV on average, and was up to about 1 eV too narrow in ionic ones."}, "notes": ["The change that spin–orbit coupling makes to the gap is from HSE06 made self-consistent with it.", "In our tests on 16 gaps under 4 eV, HSE06 with the coupling was 0.2 eV narrower than measured on average, and it can be 1 eV narrower in an ionic crystal.", "The remaining notes are on the crystal's structure and ground state.", "Nearly all the compounds of Fr from which the hull is built are copies of like elements' compounds, so a missing competing phase is likelier than usual."], "values": {"band_gap_eV": 3.32, "gap_type": "indirect", "valence_top_at": "Γ", "conduction_bottom_at": "M", "least_direct_gap_eV": 3.55, "least_direct_gap_at": "M", "band_gap_with_spin_orbit_eV": 3.24, "least_direct_gap_with_spin_orbit_eV": 3.44}, "structure": {"cell": {"a": 4.319, "c": 16.358}, "sites": [["Fr", "2c", "1/3", "2/3", 0.25], ["La", "2a", 0, 0, 0], ["S", "4f", "1/3", "2/3", 0.5926]], "relaxed_in": "r²SCAN+rVV10", "starting_structure": "a guess, made by putting other elements into another crystal's structure, with its cell estimated from like compounds, by learned potentials and a fit to DFT's volumes"}, "ground_state": {"method": "r²SCAN+rVV10", "program": "dft", "energy_above_hull_meV_per_atom": 0, "band_gap_eV": 2.8, "band_gap_with_spin_orbit_eV": 2.73, "magnetic_order": "none"}, "run_times": {"this_property": ["HSE06 single point with band energies (8 atoms, 54 k-points, bands at 3 k-points): 28 s on 16 vCPUs (Intel Xeon).", "HSE06 single point (8 atoms, 16 k-points): 7 s on 16 vCPUs (Intel Xeon).", "HSE06+SOC single point (8 atoms, 16 k-points): 4.2 min on 16 vCPUs (Intel Xeon).", "Together these used 76 vCPU-minutes."]}}